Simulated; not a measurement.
{"formula": "V3S2", "space_group": "I4/mmm", "property": "orbital make-up of the electronic states", "method": {"name": "r²SCAN+rVV10, with Löwdin's projections of the states", "program": "our DFT code", "known_error": "In our tests on 61 crystals, our DFT code and VASP agreed within 0.05 eV on a centre and 1 point on a share nine times in ten, but another choice of orbitals often changes a share by 10 to 60% of itself, and typically moves a centre by 0.1 eV, or by 0.3 for an early metal's d and 0.7 for a metal's p."}, "notes": ["Our DFT code projects the states on free atoms' orbitals, made orthogonal by Löwdin's method, and our own script averages over energy, so counts and shares are approximate.", "A shell's centre is the mean energy of the middle 80% of its filled states, over all its element's atoms, and its marks are the means around their 10% and 90% points. Its count includes its share of the bonds, so a formally empty shell has one too.", "Energies are from the Fermi level, and states are counted down to −17 eV. A shell may have gaps between its marks, so its centre is a mean and needn't be a level. Weight in a distant band can pull a mark far out, and the centre too.", "Densities of states are of both spins, and are converged to about 5%, except beside narrow peaks and in dips. Those at the Fermi level are averaged over about 0.1 eV, so beside a steep edge they take in its tail.", "The rest of the states lies in shells that aren't named, such as most elements' outer s, or in no orbital, as between the atoms. Most metals' empty p shells aren't projected on, so their neighbours' counts and shares take in part of that weight.", "The remaining notes are on the crystal's structure and ground state.", "r²SCAN+rVV10 can give a metal moments that are too large, or that the real one lacks, and can choose the wrong order."], "caution": "The crystal's structure or ground state is in some doubt; see the notes after the results.", "values": {"filled_shells": {"V 3d": {"electrons_per_atom": 3.9, "centre_eV": -2.16, "lower_mark_eV": -5.4, "upper_mark_eV": -0.5}, "S 3p": {"electrons_per_atom": 4.5, "centre_eV": -5.01, "lower_mark_eV": -6.9, "upper_mark_eV": -2.7}}, "states_at_the_fermi_level_per_eV_per_atom": 0.61, "mean_states_per_eV_per_atom_in_ranges_from_the_fermi_level": {"−1.5 to 0 eV": 0.65, "−0.3 to 0 eV": 0.51, "0 to 0.3 eV": 0.5, "0 to 1.5 eV": 0.95}, "shares_at_the_fermi_level_percent": {"V 3d": 81, "S 3p": 13, "the rest": 6}, "states_at_the_fermi_level_per_eV_per_atom_of_its_element": {"V 3d": 0.82, "S 3p": 0.19}}, "structure": {"cell": {"a": 3.115, "c": 15.376}, "sites": [["V", "2a", 0, 0, 0], ["V", "4e", 0, 0, 0.4011], ["S", "4e", 0, 0, 0.1603]], "relaxed_in": "r²SCAN+rVV10", "starting_structure": "a guess, made by putting other elements into a known structure and scaling its cell"}, "ground_state": {"method": "r²SCAN+rVV10", "program": "our DFT code", "energy_above_hull_meV_per_atom": 211, "magnetic_order": "antiferromagnetic", "kind_of_order_is_decided_in_this_method": false}, "notes_on_the_results": {"notes": ["Within 1.5 eV of the Fermi level the density of states, per eV and atom and averaged over about 0.1 eV, is highest (1.68) at +1.05 eV. Within 1.5 eV of the Fermi level it is lowest (0.38) at −0.25 eV.", "The remaining notes are on the crystal's structure and ground state.", "The magnetic order is undecided, since the lowest states are too close to rank with confidence."]}, "run_times": {"this_property": ["Our DFT code, r²SCAN+rVV10 single point with density of states (10 atoms, 363 k-points, 2,205-point k-mesh for the density of states, spin-polarised): 52 s on 16 vCPUs (AMD EPYC)."]}}